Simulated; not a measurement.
{"series": "Adsorption of W(NtBu)2(NMe2)2 on Si(111)", "what_changes": "how the surface is ended", "about": "These values are gathered from the members' own records, and the series may have further members that aren't given here. A pair of members is compared in the methods that have both. The methods disagree on it if two put it in opposite orders, each by more than any stated margin, and it's otherwise too close to tell if one is within that margin. Signs are counted likewise. A percentage is null where the mean size is within the margin. Agreement between methods doesn't show that they're right.", "quantities": [{"quantity": "adsorption energy, in eV", "methods_and_checks": ["Plane-wave PAW DFT, with one adsorbate in a periodic slab's cell. A learned potential proposed the poses, r²SCAN+rVV10 relaxed the best, and the other functionals took its lowest structure, which they relaxed again on metals and left as it was elsewhere, so another form may be lower in them. Each value is for the lowest structure found in which the adsorbate stays whole, counted from the clean slab and the free adsorbate, and is negative for binding. A member that reacted in every start, or in effect in its lowest structure, is missing. Reactions weren't searched for and no barrier was calculated, so a member with no remark on a lower product may be only metastable too. Members can also differ in their cell, as each one's coverage shows, and unlike surfaces in their slab's thickness and in how fully they're ended."], "members": [{"member": "Si(111), with one CH₃ on each top Si atom", "note": "0.7 per nm²; no bond to the surface; its class is unchecked against measurements", "r²SCAN+rVV10": -0.64, "rev-vdW-DF2": -0.58, "RPBE-D3": -0.63, "HSE06-D3": -0.69, "ωB97M-V": -0.73}, {"member": "Si(111), with one Cl on each top Si atom", "note": "0.7 per nm²; no bond to the surface; its class is unchecked against measurements; its own record has a doubt", "r²SCAN+rVV10": -0.65, "rev-vdW-DF2": -0.59, "RPBE-D3": -0.61, "HSE06-D3": -0.72}, {"member": "Si(111), with one H on each top Si atom", "note": "0.7 per nm²; no bond to the surface; its class is unchecked against measurements", "r²SCAN+rVV10": -0.57, "rev-vdW-DF2": -0.57, "RPBE-D3": -0.59, "HSE06-D3": -0.76, "ωB97M-V": -0.73}], "agreement": {"margin": 0.05, "all methods": {"on_each_member's_sign": {"agree": 3, "disagree": 0}, "on_each_pair's_order": {"agree": 0, "disagree": 1, "too_close_to_tell": 2}}, "rev-vdW-DF2 against r²SCAN+rVV10": {"on_each_member's_sign": {"agree": 3, "disagree": 0}, "on_each_pair's_order": {"agree": 0, "disagree": 0, "too_close_to_tell": 3}, "mean_difference": 0.04, "mean_absolute_difference_as_percent_of_the_mean_size": 6.5, "mean_absolute_difference_in_changes_between_members_as_percent_of_their_mean_size": 75.0}, "RPBE-D3 against r²SCAN+rVV10": {"on_each_member's_sign": {"agree": 3, "disagree": 0}, "on_each_pair's_order": {"agree": 0, "disagree": 0, "too_close_to_tell": 3}, "mean_difference": 0.01, "mean_absolute_difference_as_percent_of_the_mean_size": 3.8, "mean_absolute_difference_in_changes_between_members_as_percent_of_their_mean_size": 75.0}, "HSE06-D3 against r²SCAN+rVV10": {"on_each_member's_sign": {"agree": 3, "disagree": 0}, "on_each_pair's_order": {"agree": 0, "disagree": 1, "too_close_to_tell": 2}, "mean_difference": -0.103, "mean_absolute_difference_as_percent_of_the_mean_size": 16.7, "mean_absolute_difference_in_changes_between_members_as_percent_of_their_mean_size": 175.0}, "ωB97M-V against r²SCAN+rVV10": {"on_each_member's_sign": {"agree": 2, "disagree": 0}, "on_each_pair's_order": {"agree": 0, "disagree": 0, "too_close_to_tell": 1}, "mean_difference": -0.125, "mean_absolute_difference_as_percent_of_the_mean_size": 20.7, "mean_absolute_difference_in_changes_between_members_as_percent_of_their_mean_size": 100.0}}}]}